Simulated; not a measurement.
{"material": "Fm-3m Pd(100) on F-43m TiPtGe(100)", "family": "metals on semiconductors and insulators", "design": {"substrate": "TiPtGe", "film": "Pd", "fit": 1}, "method": "One abrupt interface between two stoichiometric slabs in vacuum, at 0 K, with the film strained to the substrate. Indices are on the axes of each space group's standard setting. Each crystal was relaxed beforehand in r²SCAN+rVV10 in VASP. The learned potential PET-MAD ranked its faces and endings, and with D3 chose the arrangement, and but for magnetic metals and some other magnets set the film's thinning and inner displacements and each slab's far face, which DFT holds as they are. r²SCAN+rVV10 in our DFT code (PAW, 480 eV, dipole correction) relaxed up to 6 Å on each side of the interface, and the same atoms of each slab alone, for up to three pairs of endings. The values are those of the pair with the highest work of separation less the cost of its two cuts, which is the potential's less what the bare slabs gain in DFT. Band edges are those of the unstrained bulk crystals in HSE06, plus any spin–orbit shift from r²SCAN in VASP, lined up by the atoms' potentials in each slab's middle, and followed to the interface along any field there.", "check_against_measurements": {"summary": "The barriers were compared with published measurements on 249 pairs, whatever face was measured and with a pair's two barriers related by its measured gap, and were 0.45 eV off for electrons and 0.53 for holes (root mean square), with the largest misses on wide gaps. Their differences between two substrates under one metal beat predicting none, though for electrons only narrowly without the gaps of over 5 eV, but those between two metals on one substrate didn't: they were 0.44 eV off against 0.38, though 70% of those measured at 0.2 eV or more had the right sign. The works were compared with those of 62 pairs, mostly from liquid drops on ceramics or glass and then raised by 28% (the median by which the solid metals' calculated surface energies exceed their liquids' measured surface tensions), and were 0.76 J/m² too high on average, most of all on nitrides, SiC and diamond, and their differences were worse than predicting none (1.04 against 0.54 J/m²). The dipole is unchecked. Where two metals' barriers were calculated to differ by 0.65 eV or more, the measured difference was typically a third of that, so a ranking of metals is the calculation's, and may not hold in real contacts. The 25 electron barriers that were calculated at 0.6 eV or less, with 1.5 eV or more for holes, were 0.5 eV too low on average. About a fifth of the library was added after this comparison: most of its magnets, ordered alloys and semimetals, every crystal of over 24 atoms, and those with Pr, Nd or a noble gas. Eleven electron barriers with those metals, seven of them Cr's, were then 0.77 eV off, or 0.43 without Cr on BN, which was 2.2 eV too low. Three more were stopped unfinished.", "properties": {"electron barrier": {"bar": "missed, with an error in a change of substrate of 0.63 eV, against a bar of 0.40 and 1.31 for predicting no change", "least_change_taken_as_resolved": "0.65 eV"}, "hole barrier": {"bar": "missed, with an error in a change of substrate of 0.80 eV, against a bar of 0.40 and 1.71 for predicting no change", "least_change_taken_as_resolved": "0.8 eV"}}, "failed": {"a barrier's change between two metals on one substrate": "an error of 0.44 eV, against a bar of 0.40 and 0.38 for predicting no change", "work of separation": "an error in a change of 1.04 J/m², against a bar of 0.45 and 0.54 for predicting no change"}}, "known_limit": "Against measurements of liquid metals on crystals with a gap, this method's works of separation did worse than predicting no change. They are those of ideal, clean faces, and can be many times the measured ones, above all on diamond, SiC and nitrides. Our DFT code often warns that a k-mesh, which is shifted off Γ, lacks the crystal's symmetry. For 107 bulk crystals with that warning, the HSE06 gaps were within 0.1 eV of VASP's. Its effect on the slabs is untested.", "warnings": ["Nothing tests how far the two crystals would react in time, or whether this interface could be grown. Other faces, endings or oxygen contents can give very different values."], "caution": "Some of these results are doubtful; see the notes after them.", "substrate": {"formula": "TiPtGe", "space_group": "F-43m", "lattice_lengths_A": [5.937, 5.937, 5.937], "face": "(100)", "cells_in_the_ending": 2, "outer_planes_before_relaxing": "Pt, Ti₂Ge₂ at 1.5 Å, Pt₂ at 3.0 Å", "on_the_relaxed_bare_face": "each element's outermost atom lies at a depth of 0.0 Å for Pt, 1.0 Å for Ge and 1.1 Å for Ti", "hse06_gap_eV": 1.5, "r2scan_rvv10_gap_without_spin_orbit_coupling_eV": 1.1, "spin_orbit_coupling_included": true, "bare_ionisation_energy_eV": 4.9, "bare_electron_affinity_eV": 3.39}, "film": {"formula": "Pd", "space_group": "Fm-3m", "lattice_lengths_A": [3.897, 3.897, 3.897], "face": "(100)", "cells_in_the_ending": 1, "outer_planes_before_relaxing": "Pd, Pd at 1.9 Å", "note": "The lattice lengths are the unstrained crystal's, and the bare levels the strained film's.", "bare_work_function_eV": 5.23}, "fit": "5 cells of Pd(100) on 2 of TiPtGe(100), with [031] along [001], in 35.2 Å² and 78 atoms; the film is strained by −3.6% and −3.6% in the plane and +5.2% along its normal", "values": {"electron_barrier_eV": 1.11, "hole_barrier_eV": 0.39, "work_of_separation_J_per_m2": 3.89, "shortest_distance_across_A": 2.5, "interface_dipole_eV": 0.73}, "standard_errors": {}, "definitions": {"electron_barrier_eV": "The substrate's conduction edge less the Fermi level.", "hole_barrier_eV": "The Fermi level less the substrate's valence edge.", "work_of_separation_J_per_m2": "The energy to part the interface into two relaxed slabs, with the film still strained.", "shortest_distance_across_A": "The shortest distance between an atom of the substrate and one of the film.", "interface_dipole_eV": "How far joining raises the film's levels against the substrate's, from where a common vacuum level puts them."}, "search": ["the learned potential PET-MAD, with D3's dispersion, relaxed 32 placings, and has a work of separation of 4.11 J/m² for this one", "TiPtGe(100) is made neutral by a partly filled outer plane, and ends, before relaxing and in 2 cells of its face, in Pt, Ti₂Ge₂ at 1.5 Å, Pt₂ at 3.0 Å"], "other_endings": [], "bonding": "shortest distance across 2.50 Å (Pd–Ti, the film's atom first); contacts within 1.17 times their covalent radii and 0.7 Å of both atoms' shortest: Pd–Ti 11.3 per nm² at 2.50–2.84 Å, Pd–Ge 11.3 per nm² at 2.51–2.82 Å, Pd–Pt 11.3 per nm² at 2.60–2.61 Å", "structure": {"cell_A": [[4.198, 4.198, 0.0], [-4.198, 4.198, 0.0], [0.0, 0.0, 48.0]], "symbols": "Pt Ti Ge Ti Ge Pt Pt Ti Ge Ti Ge Pt Pt Ti Ge Ti Ge Pt Pt Ti Ge Ti Ge Pt Pt Ti Ge Ti Ge Pt Pt Ti Ge Ti Ge Pt Pt Ti Ge Ti Ge Pt Pt Ti Ge Ti Ge Pt Pd Pd Pd Pd Pd Pd Pd Pd Pd Pd Pd Pd Pd Pd Pd Pd Pd Pd Pd Pd Pd Pd Pd Pd Pd Pd Pd Pd Pd Pd", "substrate_atoms": 48, "positions_from_the_learned_potential_A": [[-0.01, 6.29, 6.65], [1.9, 2.1, 7.74], [-0.0, 4.06, 7.65], [-1.91, 2.1, 7.74], [-0.0, 0.12, 7.65], [-2.1, 4.2, 9.22], [2.1, 4.19, 9.21], [-0.0, 0.01, 10.66], [2.1, 6.29, 10.69], [0.0, 4.19, 10.66], [-2.1, 6.29, 10.69], [0.0, 6.3, 12.15], [0.0, 2.1, 12.15], [-2.1, 6.3, 13.63], [0.0, 4.2, 13.63], [-2.1, 2.1, 13.63], [0.0, 0.0, 13.63], [-2.1, 4.2, 15.12], [2.1, 4.2, 15.12], [-4.2, 4.2, 16.6], [-2.1, 2.1, 16.6], [0.0, 4.2, 16.6], [-2.1, 6.3, 16.6], [-0.0, 6.3, 18.08], [-0.0, 2.1, 18.08], [2.1, 2.1, 19.57], [0.0, 4.2, 19.57], [-2.1, 2.1, 19.57], [0.0, 0.0, 19.57], [-2.1, 4.2, 21.05], [2.1, 4.2, 21.05], [-4.2, 4.2, 22.54], [-2.1, 2.1, 22.54], [0.0, 4.2, 22.54], [-2.1, 6.3, 22.54], [0.0, 6.3, 24.02], [0.0, 2.1, 24.02], [-2.09, 6.3, 25.49], [0.0, 4.2, 25.5], [-2.1, 2.1, 25.49], [-4.19, 4.2, 25.5], [-2.1, 4.2, 26.99], [2.1, 4.2, 26.97], [0.01, 8.37, 28.48], [2.07, 6.29, 28.44], [-0.01, 4.23, 28.49], [-2.06, 6.31, 28.44], [0.0, 2.11, 29.68], [-0.01, 2.1, 41.35], [-0.85, 3.78, 39.32], [-0.0, 2.11, 37.28], [-0.84, 3.78, 35.24], [0.0, 2.11, 33.05], [-0.77, 4.09, 31.16], [-1.68, 5.46, 41.35], [1.67, 2.94, 39.32], [-1.68, 5.47, 37.28], [1.67, 2.95, 35.24], [-1.68, 5.47, 33.23], [2.0, 2.88, 31.14], [3.35, 3.78, 41.35], [2.51, 5.46, 39.32], [3.36, 3.79, 37.28], [2.53, 5.47, 35.24], [3.37, 3.8, 33.22], [2.2, 5.53, 31.14], [-2.52, 2.94, 41.35], [-3.36, 4.62, 39.32], [-2.52, 2.95, 37.28], [-3.36, 4.64, 35.24], [-2.51, 2.94, 33.23], [-3.41, 4.33, 31.16], [0.83, 4.62, 41.35], [-0.01, 6.3, 39.32], [0.84, 4.63, 37.28], [0.0, 6.31, 35.26], [0.84, 4.62, 33.22], [0.0, 6.31, 29.87]], "relaxed_positions_A": [[-0.01, 6.29, 6.65], [1.9, 2.1, 7.74], [-0.0, 4.06, 7.65], [-1.91, 2.1, 7.74], [-0.0, 0.12, 7.65], [-2.1, 4.2, 9.22], [2.1, 4.19, 9.21], [-0.0, 0.01, 10.66], [2.1, 6.29, 10.69], [0.0, 4.19, 10.66], [-2.1, 6.29, 10.69], [0.0, 6.3, 12.15], [0.0, 2.1, 12.15], [-2.1, 6.3, 13.63], [0.0, 4.2, 13.63], [-2.1, 2.1, 13.63], [0.0, 0.0, 13.63], [-2.1, 4.2, 15.12], [2.1, 4.2, 15.12], [-4.2, 4.2, 16.6], [-2.1, 2.1, 16.6], [0.0, 4.2, 16.6], [-2.1, 6.3, 16.6], [0.0, 6.3, 18.08], [0.0, 2.1, 18.08], [2.1, 2.1, 19.57], [0.0, 4.2, 19.57], [-2.1, 2.1, 19.57], [0.0, 0.0, 19.57], [-2.1, 4.2, 21.05], [2.1, 4.2, 21.05], [-4.2, 4.2, 22.54], [-2.1, 2.1, 22.54], [0.0, 4.2, 22.54], [-2.1, 6.3, 22.54], [0.0, 6.3, 24.02], [0.0, 2.1, 24.02], [-2.1, 6.3, 25.5], [0.0, 4.2, 25.5], [-2.1, 2.1, 25.5], [-4.2, 4.2, 25.5], [-2.1, 4.2, 26.98], [2.1, 4.2, 26.97], [0.01, 8.37, 28.48], [2.06, 6.28, 28.46], [-0.01, 4.23, 28.48], [-2.06, 6.32, 28.46], [0.0, 2.1, 29.68], [-0.0, 2.1, 41.41], [-0.84, 3.78, 39.38], [0.0, 2.11, 37.34], [-0.83, 3.77, 35.28], [0.0, 2.11, 33.08], [-0.79, 4.07, 31.2], [-1.68, 5.46, 41.41], [1.68, 2.94, 39.38], [-1.68, 5.46, 37.34], [1.67, 2.94, 35.28], [-1.68, 5.47, 33.27], [1.98, 2.87, 31.17], [3.36, 3.78, 41.41], [2.52, 5.46, 39.38], [3.36, 3.79, 37.34], [2.53, 5.47, 35.28], [3.36, 3.78, 33.26], [2.22, 5.54, 31.18], [-2.52, 2.94, 41.41], [-3.36, 4.62, 39.38], [-2.52, 2.95, 37.34], [-3.36, 4.64, 35.28], [-2.52, 2.94, 33.28], [-3.4, 4.34, 31.2], [0.84, 4.62, 41.41], [-0.0, 6.3, 39.38], [0.84, 4.62, 37.34], [0.0, 6.3, 35.3], [0.84, 4.63, 33.26], [0.0, 6.3, 29.89]], "largest_force_eV_per_A": 0.01}, "notes_on_the_results": {"warnings": ["Alone, the slab of TiPtGe has states deep in its gap, as a face that isn't fully reconstructed does. Its bare levels, the dipole and the work may therefore be far from a real surface's, and so may the line-up where the crystals hardly bond.", "The joined cell has rearranged, moving an atom of Pd in Pd by 1.3 Å, and another search could end elsewhere.", "The crystals have begun to react or mix, and the values include that. These atoms have lost at least half of their shortest bonds to their own crystal, and are bonded to the other: 1 Pd of Pd (from Pd to Ti)."]}, "run_times": ["structure search with the learned potential PET-MAD and D3 (78 atoms): 134 s on 16 vCPUs (AMD EPYC).", "r²SCAN+rVV10 potentials and edges of a bulk crystal in our DFT code (3 atoms): 5 s on 16 vCPUs (AMD EPYC).", "HSE06 band edges of a bulk crystal in our DFT code (3 atoms): 8 s on 16 vCPUs (AMD EPYC).", "r²SCAN+rVV10 relaxation of a slab in our DFT code, 3 runs (30 to 78 atoms): 87 to 1,120 s each on 16 vCPUs (Intel Xeon).", "r²SCAN+rVV10 single point of a slab in our DFT code, 3 runs (30 to 78 atoms): 67 to 307 s each on 16 vCPUs (Intel Xeon)."]}